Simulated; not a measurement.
{"material": "YRh2Si2", "structure_type": "ThCr2Si2 type", "space_group": "I4/mmm (139)", "method": "Plane-wave PAW DFT, on a perfect, fully ordered crystal. r²SCAN, PBEsol and RPBE each relaxed it at 0 K within its space group, and searched its primitive cell for a lower electronic or magnetic state. Each keeps its own lattice. The main method is r²SCAN, whose lattice and moments any further method takes, with no such search. Spin–orbit coupling is left out unless it's named. The values are thermal means at 295 K over the interpolated bands' Fermi surface, of both spins. ρλ is the resistivity times the mean free path if every state has the same path, and at equal specularity and reflection a lower one usually means that walls and grain boundaries cost less. Its mean is that of the mean conductivity. The ballistic conductance is per area of the named plane. Sheets are counted in the double-zone scheme where the space group sticks bands together. These values have no lab check of their own.", "conventional_cell_by_method": {"r²SCAN": {"a_A": 4.0409, "c_A": 9.9516}, "PBEsol": {"a_A": 4.0125, "c_A": 9.9197}, "RPBE": {"a_A": 4.0844, "c_A": 10.0589}}, "primitive_cell_in_r²SCAN": {"vectors_A": [[-2.0204, 2.0204, 4.9758], [2.0204, -2.0204, 4.9758], [2.0204, 2.0204, -4.9758]], "fractional_sites": [["Y", 0.0, 0.0, 0.0], ["Si", 0.6226, 0.6226, 0.0], ["Si", 0.3774, 0.3774, 0.0], ["Rh", 0.25, 0.75, 0.5], ["Rh", 0.75, 0.25, 0.5]]}, "by_method": {"r²SCAN": {"rho_lambda_1e-16_ohm_m2": {"along a": 19.4, "along c": 11.3, "mean": 15.6}, "ballistic_conductance_1e15_S_m2": {"(001)": 0.586, "(100)": 0.423, "(110)": 0.412, "(101)": 0.446, "(111)": 0.435, "mean over all planes": 0.48}, "area_of_both_spins_per_A2": 19.6, "mean_speed_1e5_m_s": 5.95, "states_per_eV_and_atom": 0.454}, "PBEsol": {"rho_lambda_1e-16_ohm_m2": {"along a": 19.0, "along c": 10.9, "mean": 15.2}, "ballistic_conductance_1e15_S_m2": {"(001)": 0.604, "(100)": 0.431, "(110)": 0.42, "(101)": 0.458, "(111)": 0.445, "mean over all planes": 0.492}, "area_of_both_spins_per_A2": 20.1, "mean_speed_1e5_m_s": 5.78, "states_per_eV_and_atom": 0.45}, "RPBE": {"rho_lambda_1e-16_ohm_m2": {"along a": 18.9, "along c": 11.4, "mean": 15.5}, "ballistic_conductance_1e15_S_m2": {"(001)": 0.582, "(100)": 0.431, "(110)": 0.42, "(101)": 0.453, "(111)": 0.442, "mean over all planes": 0.485}, "area_of_both_spins_per_A2": 19.8, "mean_speed_1e5_m_s": 5.36, "states_per_eV_and_atom": 0.52}, "r²SCAN with spin–orbit coupling": {"rho_lambda_1e-16_ohm_m2": {"along a": 19.4, "along c": 11.3, "mean": 15.7}, "ballistic_conductance_1e15_S_m2": {"(001)": 0.585, "(100)": 0.422, "(110)": 0.41, "(101)": 0.445, "(111)": 0.433, "mean over all planes": 0.479}, "area_of_both_spins_per_A2": 19.5, "mean_speed_1e5_m_s": 5.87, "states_per_eV_and_atom": 0.458}, "LAK": {"rho_lambda_1e-16_ohm_m2": {"along a": 19.7, "along c": 11.4, "mean": 15.8}, "ballistic_conductance_1e15_S_m2": {"(001)": 0.582, "(100)": 0.416, "(110)": 0.406, "(101)": 0.44, "(111)": 0.428, "mean over all planes": 0.474}, "area_of_both_spins_per_A2": 19.3, "mean_speed_1e5_m_s": 6.15, "states_per_eV_and_atom": 0.435}, "TASK": {"rho_lambda_1e-16_ohm_m2": {"along a": 18.1, "along c": 11.4, "mean": 15.1}, "ballistic_conductance_1e15_S_m2": {"(001)": 0.584, "(100)": 0.448, "(110)": 0.436, "(101)": 0.464, "(111)": 0.456, "mean over all planes": 0.496}, "area_of_both_spins_per_A2": 20.2, "mean_speed_1e5_m_s": 6.14, "states_per_eV_and_atom": 0.459}, "HSE06": {"rho_lambda_1e-16_ohm_m2": {"along a": 20.5, "along c": 11.7, "mean": 16.4}, "ballistic_conductance_1e15_S_m2": {"(001)": 0.563, "(100)": 0.402, "(110)": 0.386, "(101)": 0.426, "(111)": 0.41, "mean over all planes": 0.457}, "area_of_both_spins_per_A2": 18.6, "mean_speed_1e5_m_s": 7.29, "states_per_eV_and_atom": 0.355}}, "mean_rho_lambda": {"range_across_methods_as_percent_of_their_mean": 8.2, "over_copper's_in_the_same_functional": {"r²SCAN": 2.38, "PBEsol": 2.34, "RPBE": 2.24, "r²SCAN with spin–orbit coupling": 2.38, "LAK": 2.4, "TASK": 2.3, "HSE06": 2.49}}, "sheets_in_r²SCAN_at_0_K_with_at_least_1_percent_of_the_area": [{"copies": 1, "form": "open", "percent_of_the_area": 66.0, "mean_speed_1e5_m_s": 5.1}, {"copies": 1, "form": "closed, around holes", "percent_of_the_area": 34.0, "mean_speed_1e5_m_s": 7.47}], "percent_of_the_projected_states_within_0.1_eV_of_the_Fermi_level_in_r²SCAN": {"Y s": 1, "Y p": 1, "Y d": 31, "Si s": 2, "Si p": 22, "Si d": 2, "Rh s": 1, "Rh p": 2, "Rh d": 38}, "run_times": ["r²SCAN relaxation of the crystal, with a search for lower electronic states, in the DFT code (5 atoms): 226 s on 32 vCPUs (AMD EPYC).", "PBEsol relaxation of the crystal, with a search for lower electronic states, in the DFT code (5 atoms): 302 s on 32 vCPUs (Intel Xeon).", "RPBE relaxation of the crystal, with a search for lower electronic states, in the DFT code (5 atoms): 193 s on 32 vCPUs (AMD EPYC).", "r²SCAN Fermi surface, in the DFT code (5 atoms): 21 s on 16 vCPUs (AMD EPYC).", "PBEsol Fermi surface, in the DFT code (5 atoms): 8 s on 16 vCPUs (AMD EPYC).", "RPBE Fermi surface, in the DFT code (5 atoms): 9 s on 16 vCPUs (AMD EPYC).", "r²SCAN with spin–orbit coupling Fermi surface, in the DFT code (5 atoms): 37 s on 16 vCPUs (AMD EPYC).", "LAK Fermi surface, in the DFT code (5 atoms): 15 s on 16 vCPUs (AMD EPYC).", "TASK Fermi surface, in the DFT code (5 atoms): 17 s on 16 vCPUs (AMD EPYC).", "HSE06 Fermi surface, in the DFT code (5 atoms): 20 s on 16 vCPUs (AMD EPYC)."]}